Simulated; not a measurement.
{"formula": "KCmSiSe4", "space_group": "P2_1", "property": "orbital make-up of the electronic states", "method": {"name": "r²SCAN+rVV10, with Löwdin's projections of the states", "program": "our DFT code", "known_error": "In our tests on 61 crystals, our DFT code and VASP agreed within 0.05 eV on a centre and 1 point on a share nine times in ten, but another choice of orbitals often changes a share by 10 to 60% of itself, and typically moves a centre by 0.1 eV, or by 0.3 for an early metal's d and 0.7 for a metal's p."}, "notes": ["Our DFT code projects the states on free atoms' orbitals, made orthogonal by Löwdin's method, and our own script averages over energy, so counts and shares are approximate.", "A shell's centre is the mean energy of the middle 80% of its filled states, over all its element's atoms, and its marks are the means around their 10% and 90% points. Its count includes its share of the bonds, so a formally empty shell has one too.", "Energies are from the valence-band top, and states are counted down to −12 eV, or −17 for K 3p, Cm 6d, Si 3p and Se 4p. A shell may have gaps between its marks, so its centre is a mean and needn't be a level. Weight in a distant band can pull a mark far out, and the centre too.", "In reality the 5f states of Cm are much changed by spin–orbit coupling and by correlation, which are left out, so their figures are only a rough guide.", "The shares of the highest filled and the lowest empty state are means over any states that are degenerate with them. Those within 0.3 eV can differ, since a flatter band nearby can outweigh that state.", "The rest of the states lies in shells that aren't named, such as most elements' outer s, or in no orbital, as between the atoms. Most metals' empty p shells aren't projected on, so their neighbours' counts and shares take in part of that weight.", "The d shell of Cm is wide enough to take in part of the neighbours' states, so its weight in the filled states can be too high.", "These states are calculated without spin–orbit coupling, which would split Se 4p.", "The remaining notes are on the crystal's structure and ground state.", "Nearly all the compounds of Cm from which the hull is built are copies of like elements' compounds, so a missing competing phase is likelier than usual.", "The gap in r²SCAN+rVV10 is typically 20 to 30% too narrow, by our tests.", "With spin–orbit coupling a gap in r²SCAN+rVV10 is usually too narrow, so it needn't be nearer the real one than the gap without.", "r²SCAN+rVV10 can choose the wrong magnetic order, or give one to a crystal that really has none."], "caution": "The crystal's structure or ground state is in some doubt; see the notes after the results.", "structure": {"cell": {"a": 6.702, "b": 6.941, "c": 8.831, "beta": 108.01}, "sites": [["K", "2a", 0.2396, 0, 0.4366], ["Cm", "2a", 0.2693, 0.0118, 0.9476], ["Si", "2a", 0.284, 0.4768, 0.182], ["Se", "2a", 0.0829, 0.4269, 0.9261], ["Se", "2a", 0.0876, 0.4756, 0.3465], ["Se", "2a", 0.4705, 0.739, 0.7684], ["Se", "2a", 0.4854, 0.7468, 0.216]], "relaxed_in": "r²SCAN+rVV10", "starting_structure": "a guess, made by putting other elements into another crystal's structure, with its cell estimated from like compounds, by learned potentials and a fit to DFT's volumes"}, "values": {"filled_shells": {"K 3p": {"electrons_per_atom": 6.0, "centre_eV": -13.27, "lower_mark_eV": -13.4, "upper_mark_eV": -13.1}, "Cm 6d": {"electrons_per_atom": 1.8, "centre_eV": null, "lower_mark_eV": null, "upper_mark_eV": -0.7}, "Cm 5f": {"electrons_per_atom": 7.1, "centre_eV": -2.63, "lower_mark_eV": -2.8, "upper_mark_eV": -2.1}, "Si 3p": {"electrons_per_atom": 2.3, "centre_eV": null, "lower_mark_eV": null, "upper_mark_eV": -2.6}, "Se 4p": {"electrons_per_atom": 4.6, "centre_eV": -1.89, "lower_mark_eV": -4.4, "upper_mark_eV": -0.4}}, "shares_within_0.3_eV_of_the_valence_band_top_percent": {"Se 4p": 90, "Cm 5f": 4, "Cm 6d": 3, "the rest": 3}, "shares_within_0.3_eV_of_the_conduction_band_bottom_percent": {"Cm 5f": 90, "Cm 6d": 4, "Se 4p": 2, "Si 3p": 1, "the rest": 4}, "shares_of_the_highest_filled_state_percent": {"Se 4p": 91, "Cm 5f": 4, "Cm 6d": 2, "the rest": 2}, "shares_of_the_lowest_empty_state_percent": {"Cm 6d": 36, "Cm 5f": 33, "Se 4p": 10, "Si 3p": 2, "the rest": 19}}, "ground_state": {"method": "r²SCAN+rVV10", "program": "our DFT code", "energy_above_hull_meV_per_atom": 0, "magnetic_order": "antiferromagnetic"}, "notes_on_the_results": {"notes": ["Part of Cm 6d lies far down, among the s bands, which pull its lower mark down to −12.3 eV, and can pull its centre too, which comes out at −3.41 eV, so neither is given as a value.", "Part of Si 3p lies far down, among the s bands, which pull its lower mark down to −12.3 eV, and can pull its centre too, which comes out at −5.80 eV, so neither is given as a value.", "The highest energy at which K 3p holds most of the states is −13.06 eV, and the next band begins 0.60 eV above that.", "The remaining notes are on the crystal's structure and ground state.", "The ground state's band edges weren't searched for again with spin–orbit coupling, so its gap with that may be too wide."]}, "run_times": {"this_property": ["Our DFT code, r²SCAN+rVV10 single point with density of states (28 atoms, 36 k-points, 280-point k-mesh for the density of states, spin-polarised): 15 min on 16 vCPUs (Intel Xeon)."]}}